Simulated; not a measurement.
{"material": "Pbcn W₂C(101) on P-3m1 La₂O₂S(0001)", "family": "metals on semiconductors and insulators", "design": {"substrate": "La2O2S", "film": "W2C", "fit": 1}, "method": "One abrupt interface between two stoichiometric slabs in vacuum, at 0 K, with the film strained to the substrate. Indices are on the axes of each space group's standard setting. Each crystal was relaxed beforehand in r²SCAN+rVV10 in VASP. The learned potential PET-MAD ranked its faces and endings, and with D3 chose the arrangement, and but for magnetic metals and some other magnets set the film's thinning and inner displacements and each slab's far face, which DFT holds as they are. r²SCAN+rVV10 in our DFT code (PAW, 480 eV, dipole correction) relaxed up to 6 Å on each side of the interface, and the same atoms of each slab alone, for up to three pairs of endings. The values are those of the pair with the highest work of separation less the cost of its two cuts, which is the potential's less what the bare slabs gain in DFT. Band edges are those of the unstrained bulk crystals in HSE06, plus any spin–orbit shift from r²SCAN in VASP, lined up by the atoms' potentials in each slab's middle, and followed to the interface along any field there.", "check_against_measurements": {"summary": "The barriers were compared with published measurements on 249 pairs, whatever face was measured and with a pair's two barriers related by its measured gap, and were 0.45 eV off for electrons and 0.53 for holes (root mean square), with the largest misses on wide gaps. Their differences between two substrates under one metal beat predicting none, though for electrons only narrowly without the gaps of over 5 eV, but those between two metals on one substrate didn't: they were 0.44 eV off against 0.38, though 70% of those measured at 0.2 eV or more had the right sign. The works were compared with those of 62 pairs, mostly from liquid drops on ceramics or glass and then raised by 28% (the median by which the solid metals' calculated surface energies exceed their liquids' measured surface tensions), and were 0.76 J/m² too high on average, most of all on nitrides, SiC and diamond, and their differences were worse than predicting none (1.04 against 0.54 J/m²). The dipole is unchecked. Where two metals' barriers were calculated to differ by 0.65 eV or more, the measured difference was typically a third of that, so a ranking of metals is the calculation's, and may not hold in real contacts. The 25 electron barriers that were calculated at 0.6 eV or less, with 1.5 eV or more for holes, were 0.5 eV too low on average. About a fifth of the library was added after this comparison: most of its magnets, ordered alloys and semimetals, every crystal of over 24 atoms, and those with Pr, Nd or a noble gas. Eleven electron barriers with those metals, seven of them Cr's, were then 0.77 eV off, or 0.43 without Cr on BN, which was 2.2 eV too low. Three more were stopped unfinished.", "properties": {"electron barrier": {"bar": "missed, with an error in a change of substrate of 0.63 eV, against a bar of 0.40 and 1.31 for predicting no change", "least_change_taken_as_resolved": "0.65 eV"}, "hole barrier": {"bar": "missed, with an error in a change of substrate of 0.80 eV, against a bar of 0.40 and 1.71 for predicting no change", "least_change_taken_as_resolved": "0.8 eV"}}, "failed": {"a barrier's change between two metals on one substrate": "an error of 0.44 eV, against a bar of 0.40 and 0.38 for predicting no change", "work of separation": "an error in a change of 1.04 J/m², against a bar of 0.45 and 0.54 for predicting no change"}}, "known_limit": "Against measurements of liquid metals on crystals with a gap, this method's works of separation did worse than predicting no change. They are those of ideal, clean faces, and can be many times the measured ones, above all on diamond, SiC and nitrides.", "warnings": ["Nothing tests how far the two crystals would react in time, or whether this interface could be grown. Other faces, endings or oxygen contents can give very different values."], "caution": "Some of these results are doubtful; see the notes after them.", "substrate": {"formula": "La2O2S", "space_group": "P-3m1", "lattice_lengths_A": [4.042, 4.042, 6.931], "face": "(0001)", "cells_in_the_ending": 1, "outer_planes_before_relaxing": "O, La at 0.6 Å, S at 2.6 Å", "on_the_relaxed_bare_face": "each element's outermost atom lies at a depth of 0.0 Å for O, 0.6 Å for La and 2.5 Å for S", "hse06_gap_eV": 4.08, "r2scan_rvv10_gap_without_spin_orbit_coupling_eV": 3.34, "spin_orbit_coupling_included": true, "bare_ionisation_energy_eV": 5.58, "bare_electron_affinity_eV": 1.49}, "film": {"formula": "W2C", "space_group": "Pbcn", "lattice_lengths_A": [4.705, 6.063, 5.194], "face": "(101)", "cells_in_the_ending": 1, "outer_planes_before_relaxing": "W₂, WC₂ at 0.4 Å, W at 0.6 Å, W₂ at 1.8 Å", "on_the_relaxed_bare_face": "each element's outermost atom lies at a depth of 0.0 Å for C and 0.3 Å for W", "note": "The lattice lengths are the unstrained crystal's, and the bare levels the strained film's.", "bare_work_function_eV": 4.54}, "fit": "2 cells of W₂C(101) on 6 of La₂O₂S(0001), with [10-1] along [1-100], in 84.9 Å² and 174 atoms; the film is strained by +0.0% and −0.1% in the plane and +0.2% along its normal", "values": {"electron_barrier_eV": 1.03, "hole_barrier_eV": 3.05, "work_of_separation_J_per_m2": 2.07, "shortest_distance_across_A": 2.0, "interface_dipole_eV": 2.01}, "standard_errors": {}, "definitions": {"electron_barrier_eV": "The substrate's conduction edge less the Fermi level.", "hole_barrier_eV": "The Fermi level less the substrate's valence edge.", "work_of_separation_J_per_m2": "The energy to part the interface into two relaxed slabs, with the film still strained.", "shortest_distance_across_A": "The shortest distance between an atom of the substrate and one of the film.", "interface_dipole_eV": "How far joining raises the film's levels against the substrate's, from where a common vacuum level puts them."}, "search": ["the learned potential PET-MAD, with D3's dispersion, relaxed 48 placings of 3 pairs of endings, and has a work of separation of 2.27 J/m² for this one", "La₂O₂S ends, before relaxing and in one cell of its face, in O, La at 0.6 Å, S at 2.6 Å", "W₂C ends, before relaxing and in one cell of its face, in W₂, WC₂ at 0.4 Å, W at 0.6 Å, W₂ at 1.8 Å"], "other_endings": ["in the same DFT with W₂C ending in WC₂, W₂ at 0.5 Å, W₂ at 1.7 Å, WC₂ at 2.1 Å (the cut goes through a plane of W₂C₂, and leaves it partly filled, with WC₂), which ranks 0.22 J/m² behind: electron barrier 1.18 eV, hole barrier 2.90 eV, dipole +1.89 eV and work of separation 1.94 J/m², with a bare work function of 4.57 eV for W₂C and W–O nearest across (its joined cell's furthest atom, of O, moved 1.01 Å)", "in the same DFT with W₂C ending in W, W₂ at 1.2 Å, WC₂ at 1.5 Å, W at 1.7 Å (the cut goes through a plane of W₂, and leaves it partly filled, with W), which ranks 0.30 J/m² behind: electron barrier 1.18 eV, hole barrier 2.91 eV, dipole +1.61 eV and work of separation 1.85 J/m², with a bare work function of 4.28 eV for W₂C and W–O nearest across (its joined cell's furthest atom, of O, moved 0.84 Å)"], "bonding": "shortest distance across 2.00 Å (W–O, the film's atom first); contacts within 1.17 times their covalent radii and 0.7 Å of both atoms' shortest: W–O 8.2 per nm² at 2.00–2.22 Å, C–La 4.7 per nm² at 2.65–2.89 Å, W–La 1.2 per nm² at 3.25 Å", "structure": {"cell_A": [[0.0, 7.002, 0.0], [-12.127, 0.0, 0.0], [0.0, 0.0, 44.8]], "symbols": "O La S La O O La S La O O La S La O O La S La O O La S La O O La S La O O La S La O O La S La O O La S La O O La S La O O La S La O O La S La O O La S La O O La S La O O La S La O O La S La O O La S La O O La S La O W W C C W W W W C C W W W W C C W W W W C C W W W W C C W W W W C C W W W W C C W W W W C C W W W W C C W W W W C C W W W W C C W W W W C C W W W W C C W W W W C C W W", "substrate_atoms": 90, "positions_from_the_learned_potential_A": [[-8.09, 2.33, 6.56], [-6.07, 1.16, 7.13], [-8.09, 0.0, 9.09], [-8.09, 2.33, 11.05], [-6.06, 1.17, 11.68], [-8.08, 2.33, 13.46], [-6.06, 1.17, 14.1], [-8.08, 0.0, 16.04], [-8.08, 2.33, 17.98], [-6.06, 1.17, 18.61], [-8.08, 2.33, 20.39], [-6.06, 1.16, 21.01], [-8.12, 0.01, 23.0], [-8.0, 2.33, 24.99], [-5.95, 1.02, 25.34], [-10.11, 5.83, 6.56], [-8.09, 4.66, 7.13], [-10.11, 3.5, 9.09], [-10.11, 5.83, 11.05], [-8.08, 4.67, 11.68], [-10.11, 5.83, 13.46], [-8.08, 4.67, 14.1], [-10.11, 3.5, 16.04], [-10.11, 5.83, 17.98], [-8.08, 4.67, 18.61], [-10.11, 5.83, 20.39], [-8.1, 4.66, 21.0], [-10.1, 3.44, 23.0], [-10.15, 5.8, 24.84], [-8.4, 4.47, 25.73], [-4.05, 2.33, 6.56], [-2.03, 1.16, 7.13], [-4.05, 0.0, 9.09], [-4.05, 2.33, 11.05], [-2.02, 1.17, 11.68], [-4.04, 2.33, 13.46], [-2.02, 1.17, 14.1], [-4.04, 0.0, 16.04], [-4.04, 2.33, 17.98], [-2.02, 1.17, 18.61], [-4.04, 2.33, 20.39], [-2.03, 1.17, 21.0], [-4.07, 6.94, 23.0], [-4.13, 2.49, 25.0], [-2.22, 1.25, 25.43], [-6.07, 5.83, 6.56], [-4.05, 4.66, 7.13], [-6.07, 3.5, 9.09], [-6.07, 5.83, 11.05], [-4.04, 4.67, 11.68], [-6.06, 5.83, 13.46], [-4.04, 4.67, 14.1], [-6.06, 3.5, 16.04], [-6.06, 5.83, 17.98], [-4.04, 4.67, 18.61], [-6.06, 5.83, 20.39], [-4.04, 4.68, 21.0], [-6.09, 3.53, 23.02], [-6.31, 5.82, 24.89], [-3.01, 4.35, 25.97], [-0.01, 2.33, 6.56], [-10.11, 1.16, 7.13], [-0.0, 0.0, 9.09], [-0.01, 2.33, 11.05], [-10.11, 1.17, 11.68], [-0.0, 2.33, 13.46], [-10.11, 1.17, 14.1], [0.0, 0.0, 16.04], [-0.0, 2.33, 17.98], [-10.11, 1.17, 18.61], [-0.0, 2.33, 20.39], [-10.1, 1.18, 20.99], [-12.08, 0.07, 22.92], [-0.07, 2.41, 24.91], [-10.14, 1.05, 25.79], [-2.03, 5.83, 6.56], [-0.01, 4.66, 7.13], [-2.03, 3.5, 9.09], [-2.03, 5.83, 11.05], [-0.0, 4.67, 11.68], [-2.02, 5.83, 13.46], [-0.0, 4.67, 14.1], [-2.02, 3.5, 16.04], [-2.02, 5.83, 17.98], [-0.0, 4.67, 18.61], [-2.02, 5.83, 20.39], [-12.13, 4.66, 20.99], [-2.03, 3.52, 22.93], [-1.84, 5.92, 24.74], [-12.02, 4.64, 25.48], [-8.73, 2.55, 38.09], [-5.58, 2.34, 38.01], [-7.07, 3.81, 38.24], [-5.63, 0.32, 38.02], [-5.78, 5.33, 37.58], [-8.55, 5.14, 37.47], [-7.23, 0.4, 36.59], [-10.23, 0.46, 36.46], [-8.69, 1.9, 36.2], [-10.25, 5.4, 36.22], [-10.27, 3.31, 35.96], [-7.16, 3.36, 35.92], [-8.7, 5.54, 34.76], [-5.68, 5.56, 34.72], [-7.22, 7.0, 34.5], [-5.66, 3.48, 34.43], [-5.67, 1.38, 34.2], [-8.71, 1.44, 34.16], [-7.19, 3.6, 33.02], [-10.23, 3.63, 32.99], [-8.7, 5.05, 32.71], [-10.26, 1.55, 32.72], [-10.22, 6.47, 32.44], [-7.19, 6.51, 32.42], [-8.7, 1.68, 31.29], [-5.68, 1.73, 31.2], [-7.22, 3.13, 30.91], [-5.66, 6.63, 30.99], [-5.67, 4.54, 30.69], [-8.72, 4.57, 30.64], [-7.2, 6.76, 29.57], [-10.26, 6.76, 29.5], [-8.7, 1.21, 29.27], [-10.25, 4.71, 29.11], [-10.25, 2.63, 29.01], [-7.22, 2.71, 28.81], [-8.65, 4.92, 27.71], [-5.76, 4.9, 27.95], [-7.15, 6.37, 27.39], [-5.67, 3.0, 27.3], [-5.74, 0.93, 27.4], [-8.83, 0.61, 27.34], [-2.67, 2.55, 38.09], [-11.64, 2.34, 38.01], [-1.01, 3.81, 38.24], [-11.69, 0.32, 38.02], [-11.84, 5.33, 37.58], [-2.49, 5.14, 37.47], [-1.17, 0.4, 36.59], [-4.17, 0.46, 36.46], [-2.63, 1.9, 36.2], [-4.18, 5.4, 36.22], [-4.2, 3.31, 35.96], [-1.1, 3.36, 35.92], [-2.64, 5.54, 34.76], [-11.74, 5.56, 34.72], [-1.15, 7.0, 34.5], [-11.72, 3.48, 34.43], [-11.73, 1.38, 34.2], [-2.64, 1.44, 34.16], [-1.13, 3.6, 33.02], [-4.16, 3.63, 32.99], [-2.63, 5.05, 32.71], [-4.19, 1.55, 32.72], [-4.16, 6.47, 32.44], [-1.13, 6.51, 32.42], [-2.64, 1.68, 31.3], [-11.75, 1.72, 31.24], [-1.15, 3.13, 30.94], [-11.73, 6.62, 31.0], [-11.71, 4.52, 30.7], [-2.63, 4.59, 30.66], [-1.13, 6.71, 29.55], [-4.17, 6.81, 29.49], [-2.62, 1.21, 29.31], [-4.13, 4.73, 29.21], [-4.19, 2.63, 28.93], [-1.14, 2.69, 28.86], [-2.61, 4.88, 27.78], [-11.78, 4.74, 27.63], [-1.08, 6.29, 27.37], [-11.67, 2.71, 27.45], [-11.62, 0.69, 27.43], [-2.51, 0.76, 27.32]], "relaxed_positions_A": [[-8.09, 2.33, 6.56], [-6.07, 1.16, 7.13], [-8.09, 0.0, 9.09], [-8.09, 2.33, 11.05], [-6.06, 1.17, 11.68], [-8.08, 2.33, 13.46], [-6.06, 1.17, 14.1], [-8.08, 0.0, 16.04], [-8.08, 2.33, 17.98], [-6.06, 1.17, 18.61], [-8.08, 2.33, 20.39], [-6.05, 1.16, 21.04], [-8.11, 0.02, 22.98], [-8.04, 2.33, 25.02], [-5.96, 1.07, 25.4], [-10.11, 5.83, 6.56], [-8.09, 4.66, 7.13], [-10.11, 3.5, 9.09], [-10.11, 5.83, 11.05], [-8.08, 4.67, 11.68], [-10.11, 5.83, 13.46], [-8.08, 4.67, 14.1], [-10.11, 3.5, 16.04], [-10.11, 5.83, 17.98], [-8.08, 4.67, 18.61], [-10.11, 5.83, 20.39], [-8.1, 4.66, 21.03], [-10.1, 3.44, 23.0], [-10.12, 5.81, 24.87], [-8.38, 4.45, 25.74], [-4.05, 2.33, 6.56], [-2.03, 1.16, 7.13], [-4.05, 0.0, 9.09], [-4.05, 2.33, 11.05], [-2.02, 1.17, 11.68], [-4.04, 2.33, 13.46], [-2.02, 1.17, 14.1], [-4.04, 0.0, 16.04], [-4.04, 2.33, 17.98], [-2.02, 1.17, 18.61], [-4.04, 2.33, 20.39], [-2.03, 1.17, 21.03], [-4.07, 6.94, 23.01], [-4.08, 2.5, 25.02], [-2.25, 1.19, 25.46], [-6.07, 5.83, 6.56], [-4.05, 4.66, 7.13], [-6.07, 3.5, 9.09], [-6.07, 5.83, 11.05], [-4.04, 4.67, 11.68], [-6.06, 5.83, 13.46], [-4.04, 4.67, 14.1], [-6.06, 3.5, 16.04], [-6.06, 5.83, 17.98], [-4.04, 4.67, 18.61], [-6.06, 5.83, 20.39], [-4.04, 4.68, 21.04], [-6.09, 3.54, 23.03], [-6.29, 5.88, 24.9], [-2.7, 4.16, 25.97], [-0.01, 2.33, 6.56], [-10.11, 1.16, 7.13], [-0.0, 0.0, 9.09], [-0.01, 2.33, 11.05], [-10.11, 1.17, 11.68], [0.0, 2.33, 13.46], [-10.11, 1.17, 14.1], [0.0, 0.0, 16.04], [0.0, 2.33, 17.98], [-10.11, 1.17, 18.61], [0.0, 2.33, 20.39], [-10.11, 1.18, 21.02], [-12.07, 0.07, 22.94], [-0.13, 2.43, 24.97], [-10.17, 1.03, 25.88], [-2.03, 5.83, 6.56], [-0.01, 4.66, 7.13], [-2.03, 3.5, 9.09], [-2.03, 5.83, 11.05], [0.0, 4.67, 11.68], [-2.02, 5.83, 13.46], [0.0, 4.67, 14.1], [-2.02, 3.5, 16.04], [-2.02, 5.83, 17.98], [0.0, 4.67, 18.61], [-2.02, 5.83, 20.39], [-12.12, 4.66, 21.02], [-2.04, 3.51, 22.91], [-1.83, 5.88, 24.77], [-11.97, 4.63, 25.52], [-8.72, 2.5, 38.14], [-5.57, 2.29, 38.06], [-7.07, 3.76, 38.29], [-5.62, 0.27, 38.07], [-5.77, 5.28, 37.63], [-8.54, 5.09, 37.52], [-7.22, 0.35, 36.65], [-10.22, 0.41, 36.51], [-8.68, 1.85, 36.25], [-10.24, 5.35, 36.27], [-10.26, 3.26, 36.01], [-7.16, 3.31, 35.97], [-8.69, 5.49, 34.82], [-5.67, 5.51, 34.78], [-7.21, 6.94, 34.55], [-5.65, 3.43, 34.49], [-5.66, 1.33, 34.26], [-8.7, 1.39, 34.21], [-7.19, 3.55, 33.07], [-10.22, 3.58, 33.04], [-8.69, 5.0, 32.76], [-10.25, 1.5, 32.77], [-10.22, 6.42, 32.5], [-7.19, 6.46, 32.47], [-8.66, 1.63, 31.36], [-5.66, 1.7, 31.29], [-7.21, 3.1, 30.96], [-5.65, 6.6, 31.04], [-5.65, 4.5, 30.73], [-8.69, 4.58, 30.68], [-7.19, 6.72, 29.59], [-10.25, 6.76, 29.57], [-8.69, 1.19, 29.33], [-10.24, 4.72, 29.17], [-10.26, 2.64, 29.1], [-7.29, 2.7, 28.88], [-8.64, 4.91, 27.79], [-5.73, 4.88, 27.95], [-7.12, 6.35, 27.41], [-5.68, 2.97, 27.38], [-5.72, 0.93, 27.48], [-8.84, 0.55, 27.4], [-2.66, 2.5, 38.14], [-11.63, 2.29, 38.06], [-1.0, 3.76, 38.29], [-11.69, 0.27, 38.07], [-11.83, 5.28, 37.63], [-2.48, 5.09, 37.52], [-1.16, 0.35, 36.65], [-4.16, 0.41, 36.51], [-2.62, 1.85, 36.25], [-4.18, 5.35, 36.27], [-4.2, 3.26, 36.01], [-1.09, 3.31, 35.97], [-2.63, 5.49, 34.82], [-11.74, 5.51, 34.78], [-1.15, 6.94, 34.55], [-11.72, 3.43, 34.49], [-11.73, 1.33, 34.26], [-2.63, 1.39, 34.21], [-1.12, 3.55, 33.07], [-4.15, 3.58, 33.04], [-2.62, 5.0, 32.76], [-4.19, 1.5, 32.77], [-4.15, 6.42, 32.5], [-1.12, 6.46, 32.47], [-2.6, 1.63, 31.36], [-11.73, 1.7, 31.32], [-1.14, 3.1, 30.97], [-11.74, 6.6, 31.04], [-11.69, 4.51, 30.75], [-2.62, 4.57, 30.7], [-1.14, 6.67, 29.56], [-4.17, 6.79, 29.56], [-2.63, 1.19, 29.36], [-4.12, 4.71, 29.26], [-4.21, 2.62, 28.98], [-1.19, 2.69, 28.92], [-2.63, 4.91, 27.82], [-11.76, 4.76, 27.72], [-1.03, 6.3, 27.35], [-11.67, 2.75, 27.54], [-11.64, 0.73, 27.51], [-2.53, 0.69, 27.39]], "largest_force_eV_per_A": 0.055}, "notes_on_the_results": {"warnings": ["The joined cell has rearranged, moving an atom of O in La₂O₂S by 1.5 Å, and another search could end elsewhere."]}, "run_times": ["structure search with the learned potential PET-MAD and D3 (174 atoms): 320 s on 16 vCPUs (AMD EPYC).", "r²SCAN+rVV10 potentials and edges of a bulk crystal in our DFT code (5 atoms): 5 s on 16 vCPUs (AMD EPYC).", "HSE06 band edges of a bulk crystal in our DFT code (5 atoms): 8 s on 16 vCPUs (AMD EPYC).", "r²SCAN+rVV10 relaxation of a slab in our DFT code, 7 runs (84 to 174 atoms): 71 to 887 s each on 16 vCPUs (AMD EPYC, Intel Xeon).", "r²SCAN+rVV10 single point of a slab in our DFT code, 3 runs (174 atoms): 296 to 431 s each on 60 vCPUs (AMD EPYC, Intel Xeon).", "r²SCAN+rVV10 single point of a slab in our DFT code, 4 runs (84 to 90 atoms): 126 to 177 s each on 16 vCPUs (AMD EPYC)."]}